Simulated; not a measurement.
{"series": "Thermal ALD from WOCl4 and SiH4", "what_changes": "the film or its face", "about": "These values are gathered from the members' own records, and the series may have further members that aren't given here. A pair of members is compared in the methods that have both. The methods disagree on it if two put it in opposite orders, each by more than any stated margin, and it's otherwise too close to tell if one is within that margin. Signs are counted likewise. A percentage is null where the mean size is within the margin. Agreement between methods doesn't show that they're right.", "quantities": [{"quantity": "the lowest temperature at which the film grows, limited or not, in K", "methods_and_checks": ["Our own mean-field simulations of thermal ALD on one face of the film, every 25 °C from 50 to 650 °C, with rate constants from plane-wave DFT: rev-vdW-DF2's structures and vibrations, and each functional's single points. Doses are 10 Pa of the precursor for 2 s and 100 Pa of each co-reactant for 10 s. optB88-vdW is close kin to rev-vdW-DF2, and RPBE has no dispersion, which can give a molecule a false barrier to landing. The model has only the film's own surface and buries free carbon only where a quantity says so, so it can miss the decomposition that ends a real window. It assumes that by-products never return, so that an uphill cycle can run, that a dose of Si or B limits itself, and that just one layer of a compound film can react in a cycle, and mixes freely. It also assumes that H and a co-reactant's own species don't crowd the precursor's, though in DFT's layers they do. Many windows rest on that, so a note gives rev-vdW-DF2's value with shared crowding where it differs. Each cycle has its own list of steps, whose choice can change a carbon-bearing precursor's growth hundreds of times, and decide whether there is any. A full layer can jam, since a step's products need their whole size in it, which can give a false lack of growth. Growth can be very sensitive to those sizes: making one residue 7% smaller cut one cycle's a hundredfold, and giving fragments that differ only in H their own sizes, in place of one, moved some onsets by over 200 K, in several functionals alike. Growth counts as the film's where it's near its composition, the precursor doesn't go on depositing with its residues, and no one foreign solid stays favoured, with over one atom a nm² of its foreign elements on the face, through all the doses (in unlimited growth, the precursor's) of the last cycle, or of most of the last ones where they swing. One usually is after some dose, so a real film may be impure. Growth doesn't count as self-limited where a longer dose of the precursor, or of a co-reactant with Al or Zn, was found to raise the deposit steeply, to several layers. All four functionals put every checked deposition from a halide, a carbonyl or RuO4 too far uphill, by about half of its enthalpy's mean size, so a lack of growth, or etching, may be false even where they agree. This model missed our pass mark against published processes (70% of each outcome right, and temperatures within 50 K, better than guessing their median and 75% in order). So did an earlier version, whose cases guided its changes. It ran at its own doses, on flat faces, and is fitted to no case, but wasn't built blind to any. Growth counted, self-limited or not, at any temperature that the paper tried, unless one foreign solid stayed favoured. The figures are rev-vdW-DF2's. Its new cases are too few for a pass. Of 6 processes that grew the metal, it grew it in 3, but all of those are just old cases with one more dose. In 6 that grew an oxide or a nitride, it grew no metal, but nothing else either. For 7 precursors, its temperatures of decomposition were a mean 219 K from the published ones (42% of the absolute temperature; +162 K with its sign), or 120 K (23%; +40 K) if their carbon can become graphite, against 85 K for guessing their median. Many of the published ones are only upper bounds, and one is disputed. On the old cases, which are no test of the changes, it grew the metal in 19 of the 24 that did (RPBE in 4, and rev-vdW-DF2 in 2 if every adsorbate crowds every other), and wrongly in 3 of the 11 that didn't. It was off by 78 K (16%; +58 K) in 18 lowest reported temperatures of growth, against 47 K for guessing, and by 267 K (50%; +255 K) in 8 of decomposition, or 126 K (24%; +37 K) with graphite, against 86 K. Temperatures outside 50 to 650 °C count as those ends, and without graphite 9 of the 15 precursors didn't decompose below 650 °C. Most of the processes that grew the metal burn the ligands of Ru, Rh or Ir, and none confirms the model's growth from a chloride, or of a silicide or an aluminide. The model also missed our pass mark on published processes for Co, Cu, Ni, Pt, W and four nitrides, with no silicide or aluminide among them. They were listed beforehand, but the model was then changed after runs on closely related cycles, and a few weren't calculated. In rev-vdW-DF2 it grew the metal in 13 of 15 that did (7 if every adsorbate crowds every other, and 4 in RPBE), though two of those were only a Cu precursor's own decomposition. The count stayed at 13 until more of nitrogen's steps were added, which made it 14, but that came after these results had been seen, so the gain is no test. It grew the metal in just 2 of 12 more that had been set aside as poorer tests. It grew a conducting nitride in 2 of 10 that did, and only from 450 °C. Of 28 that gave an oxide, another nitride or nothing, it wrongly grew the conductor in 11 (4 with that crowding), and nothing in 14. With O₂ or O₃ as the only co-reactant, all 12 processes of Co, Cu, Ni and W really gave oxides, but it gave the metal in 7. It was off by a mean 122 K (23% of the absolute temperature; +89 K with its sign) in 11 lowest reported temperatures of growth, most of all on the nitrides, against 79 K for guessing their median. In 11 temperatures of decomposition, many only bounds and none on Cu or Ni, it was off by 264 K (51%; +264 K), or 135 K (26%; +84 K) with graphite, against 66 K. Those figures count as 650 °C the 2 that didn't grow below that, and the 7 that didn't decompose (1 with graphite)."], "members": [{"member": "W(110)", "note": "None up to 923 K in r²SCAN+rVV10. With shared crowding, 873 K. The cycles already deposit from 373 K in rev-vdW-DF2 (solid WSi2) and 373 K in optB88-vdW (solid WSi2), and only the favouring of that solid keeps this from counting. How much of it would form wasn't calculated. At 325 °C rev-vdW-DF2 favours solid WCl3 after WOCl4, by 0.11 eV an atom; and WSi2 after SiH4, by 0.73 eV an atom. The model keeps such atoms on top, for another dose to remove, so a real film may be less pure, or that solid. SiO or WCl4 or WO2Cl2 or WOCl3 leaves as fast as its vapour pressure in the model allows at 125 to 175 and 600 to 650 °C in rev-vdW-DF2; 75 °C in r²SCAN+rVV10; 75, 175 to 200 and 550 to 650 °C in optB88-vdW. That rate is an upper bound, and the pressure can be several powers of ten off, so any etching, onset or end of growth there is unsure.", "rev-vdW-DF2": 423.0, "optB88-vdW": 398.0, "RPBE": 623.0}, {"member": "tetragonal WSi₂(112)", "note": "None up to 923 K in rev-vdW-DF2, r²SCAN+rVV10 and optB88-vdW. The cycles already deposit from 848 K in rev-vdW-DF2 (solid SiO2) and 848 K in optB88-vdW (solid SiO2), and only the favouring of that solid keeps this from counting. How much of it would form wasn't calculated. SiO or WOCl3 leaves as fast as its vapour pressure in the model allows at 550 to 625 °C in rev-vdW-DF2; 150 and 550 to 650 °C in optB88-vdW; 425 to 450 °C in RPBE. That rate is an upper bound, and the pressure can be several powers of ten off, so any etching, onset or end of growth there is unsure. Near or below the simulated amounts of O* and Si*, DFT's layers rebuild the face or react, so their saturation is unsure, and a real face may go on reacting.", "RPBE": 898.0}]}, {"quantity": "the width of the film's window of self-limited growth up to 400 °C, in K (25 for each temperature in it)", "methods_and_checks": ["Our own mean-field simulations of thermal ALD on one face of the film, every 25 °C from 50 to 650 °C, with rate constants from plane-wave DFT: rev-vdW-DF2's structures and vibrations, and each functional's single points. Doses are 10 Pa of the precursor for 2 s and 100 Pa of each co-reactant for 10 s. optB88-vdW is close kin to rev-vdW-DF2, and RPBE has no dispersion, which can give a molecule a false barrier to landing. The model has only the film's own surface and buries free carbon only where a quantity says so, so it can miss the decomposition that ends a real window. It assumes that by-products never return, so that an uphill cycle can run, that a dose of Si or B limits itself, and that just one layer of a compound film can react in a cycle, and mixes freely. It also assumes that H and a co-reactant's own species don't crowd the precursor's, though in DFT's layers they do. Many windows rest on that, so a note gives rev-vdW-DF2's value with shared crowding where it differs. Each cycle has its own list of steps, whose choice can change a carbon-bearing precursor's growth hundreds of times, and decide whether there is any. A full layer can jam, since a step's products need their whole size in it, which can give a false lack of growth. Growth can be very sensitive to those sizes: making one residue 7% smaller cut one cycle's a hundredfold, and giving fragments that differ only in H their own sizes, in place of one, moved some onsets by over 200 K, in several functionals alike. Growth counts as the film's where it's near its composition, the precursor doesn't go on depositing with its residues, and no one foreign solid stays favoured, with over one atom a nm² of its foreign elements on the face, through all the doses (in unlimited growth, the precursor's) of the last cycle, or of most of the last ones where they swing. One usually is after some dose, so a real film may be impure. Growth doesn't count as self-limited where a longer dose of the precursor, or of a co-reactant with Al or Zn, was found to raise the deposit steeply, to several layers. All four functionals put every checked deposition from a halide, a carbonyl or RuO4 too far uphill, by about half of its enthalpy's mean size, so a lack of growth, or etching, may be false even where they agree. This model missed our pass mark against published processes (70% of each outcome right, and temperatures within 50 K, better than guessing their median and 75% in order). So did an earlier version, whose cases guided its changes. It ran at its own doses, on flat faces, and is fitted to no case, but wasn't built blind to any. Growth counted, self-limited or not, at any temperature that the paper tried, unless one foreign solid stayed favoured. The figures are rev-vdW-DF2's. Its new cases are too few for a pass. Of 6 processes that grew the metal, it grew it in 3, but all of those are just old cases with one more dose. In 6 that grew an oxide or a nitride, it grew no metal, but nothing else either. For 7 precursors, its temperatures of decomposition were a mean 219 K from the published ones (42% of the absolute temperature; +162 K with its sign), or 120 K (23%; +40 K) if their carbon can become graphite, against 85 K for guessing their median. Many of the published ones are only upper bounds, and one is disputed. On the old cases, which are no test of the changes, it grew the metal in 19 of the 24 that did (RPBE in 4, and rev-vdW-DF2 in 2 if every adsorbate crowds every other), and wrongly in 3 of the 11 that didn't. It was off by 78 K (16%; +58 K) in 18 lowest reported temperatures of growth, against 47 K for guessing, and by 267 K (50%; +255 K) in 8 of decomposition, or 126 K (24%; +37 K) with graphite, against 86 K. Temperatures outside 50 to 650 °C count as those ends, and without graphite 9 of the 15 precursors didn't decompose below 650 °C. Most of the processes that grew the metal burn the ligands of Ru, Rh or Ir, and none confirms the model's growth from a chloride, or of a silicide or an aluminide. The model also missed our pass mark on published processes for Co, Cu, Ni, Pt, W and four nitrides, with no silicide or aluminide among them. They were listed beforehand, but the model was then changed after runs on closely related cycles, and a few weren't calculated. In rev-vdW-DF2 it grew the metal in 13 of 15 that did (7 if every adsorbate crowds every other, and 4 in RPBE), though two of those were only a Cu precursor's own decomposition. The count stayed at 13 until more of nitrogen's steps were added, which made it 14, but that came after these results had been seen, so the gain is no test. It grew the metal in just 2 of 12 more that had been set aside as poorer tests. It grew a conducting nitride in 2 of 10 that did, and only from 450 °C. Of 28 that gave an oxide, another nitride or nothing, it wrongly grew the conductor in 11 (4 with that crowding), and nothing in 14. With O₂ or O₃ as the only co-reactant, all 12 processes of Co, Cu, Ni and W really gave oxides, but it gave the metal in 7. It was off by a mean 122 K (23% of the absolute temperature; +89 K with its sign) in 11 lowest reported temperatures of growth, most of all on the nitrides, against 79 K for guessing their median. In 11 temperatures of decomposition, many only bounds and none on Cu or Ni, it was off by 264 K (51%; +264 K), or 135 K (26%; +84 K) with graphite, against 66 K. Those figures count as 650 °C the 2 that didn't grow below that, and the 7 that didn't decompose (1 with graphite)."], "members": [{"member": "W(110)", "note": "With shared crowding, 0 K. At 325 °C rev-vdW-DF2 favours solid WCl3 after WOCl4, by 0.11 eV an atom; and WSi2 after SiH4, by 0.73 eV an atom. The model keeps such atoms on top, for another dose to remove, so a real film may be less pure, or that solid. SiO or WCl4 or WO2Cl2 or WOCl3 leaves as fast as its vapour pressure in the model allows at 125 to 175 and 600 to 650 °C in rev-vdW-DF2; 75 °C in r²SCAN+rVV10; 75, 175 to 200 and 550 to 650 °C in optB88-vdW. That rate is an upper bound, and the pressure can be several powers of ten off, so any etching, onset or end of growth there is unsure.", "rev-vdW-DF2": 175.0, "r²SCAN+rVV10": 0.0, "optB88-vdW": 250.0, "RPBE": 75.0}, {"member": "tetragonal WSi₂(112)", "note": "SiO or WOCl3 leaves as fast as its vapour pressure in the model allows at 550 to 625 °C in rev-vdW-DF2; 150 and 550 to 650 °C in optB88-vdW; 425 to 450 °C in RPBE. That rate is an upper bound, and the pressure can be several powers of ten off, so any etching, onset or end of growth there is unsure. Near or below the simulated amounts of O* and Si*, DFT's layers rebuild the face or react, so their saturation is unsure, and a real face may go on reacting.", "rev-vdW-DF2": 0.0, "r²SCAN+rVV10": 0.0, "optB88-vdW": 0.0, "RPBE": 0.0}], "agreement": {"margin": 25.0, "all methods but RPBE": {"on_each_member's_sign": {"agree": 0, "disagree": 0, "too_close_to_tell": 2}, "on_each_pair's_order": {"agree": 0, "disagree": 0, "too_close_to_tell": 1}}, "all methods": {"on_each_member's_sign": {"agree": 0, "disagree": 0, "too_close_to_tell": 2}, "on_each_pair's_order": {"agree": 0, "disagree": 0, "too_close_to_tell": 1}}, "r²SCAN+rVV10 against rev-vdW-DF2": {"on_each_member's_sign": {"agree": 0, "disagree": 0, "too_close_to_tell": 2}, "on_each_pair's_order": {"agree": 0, "disagree": 0, "too_close_to_tell": 1}, "mean_difference": -87.5, "mean_absolute_difference_as_percent_of_the_mean_size": 100.0, "mean_absolute_difference_in_changes_between_members_as_percent_of_their_mean_size": 100.0}, "optB88-vdW against rev-vdW-DF2": {"on_each_member's_sign": {"agree": 1, "disagree": 0, "too_close_to_tell": 1}, "on_each_pair's_order": {"agree": 1, "disagree": 0}, "mean_difference": 37.5, "mean_absolute_difference_as_percent_of_the_mean_size": 42.9, "mean_absolute_difference_in_changes_between_members_as_percent_of_their_mean_size": 42.9}, "RPBE against rev-vdW-DF2": {"on_each_member's_sign": {"agree": 1, "disagree": 0, "too_close_to_tell": 1}, "on_each_pair's_order": {"agree": 1, "disagree": 0}, "mean_difference": -50.0, "mean_absolute_difference_as_percent_of_the_mean_size": 57.1, "mean_absolute_difference_in_changes_between_members_as_percent_of_their_mean_size": 57.1}}}]}